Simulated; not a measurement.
{"property": "segregation of a dopant, solute or vacancy to a planar fault", "host": "Al3Sc", "host_structure": "L1₂", "fault": "superlattice intrinsic stacking fault on (1 1 1), with a shift of 1/3[-1 -1 2]", "guest": "Ga on a site of Sc", "series": ["Guests on sites of Sc at the superlattice intrinsic stacking fault on (1 1 1), with a shift of 1/3[-1 -1 2] in L1₂ Al3Sc"], "definition": "A segregation energy is that of the cell with the guest at a site, less that with it at the reference, 10.6 Å from the fault's middle. A negative one means that the fault binds the guest.", "method": "r²SCAN, with plane waves and PAW, in a fixed periodic cell of 120 sites, in which the faults lie 24 Å apart and the guest 10.0 Å from its images. The learned potential PET-MAD, which knows no charge, relaxed 15 starts, with the guest or its neighbours pushed off each site. r²SCAN relaxed every atom, from each ideal site, keeping each start's symmetry. The plane waves faded out smoothly about a cutoff of 360 eV, with Gaussian smearing of 0.2 eV, and energies are taken to zero width. It was relaxed on 3×3×1 k-points, and its energy is on 7×7×2. The DFT code's search for lower electronic states ran on each final structure, on the coarser mesh, and included magnetic ones. PBEsol and RPBE repeated the main sites as single points on r²SCAN's structures, at 300 and 300 eV. The structures were scaled by 0.996 for PBEsol and 1.013 for RPBE, which brings the pure host to that functional's own volume. There is no spin–orbit coupling, and no vibration or temperature. Neighbours are listed out to 3.53 Å, or to 1.22 times the nearest one's distance if that is more.", "known_errors": "These segregation energies haven't been checked against measurements. Wider or longer cells, or denser k-meshes, moved the energies of ten substitutional solutes in nonmagnetic elemental metals by 0.005 eV (5%) on average, and at most by 0.02. Larger cells weren't tried in compounds. A search with three times the starts and no symmetry changed one of 13 cases drawn at random, none of them an interstitial, by over 0.01 eV. That was Ni in TiN, by 0.06, which can leave its site in several directions. A metal's expansion is an estimate, corrected by the finer mesh's stress and a guessed stiffness, and can differ by 0.05 Å from its relaxed structure's.", "segregation_energy_on_the_site_nearest_the_fault's_middle_eV": {"r2SCAN": -0.424, "PBEsol": -0.389, "RPBE": -0.343}, "agreement": "The methods agree on the sign. They span 0.081, or 21% of their mean size.", "sites": [{"height_ang": 1.14, "segregation_energy_eV": {"r2SCAN": -0.424, "PBEsol": -0.389, "RPBE": -0.343}, "r2SCAN": {"without_the_guest": {"neighbours_ang": "9 Al at 2.891, 3 Al at 2.910", "bader_charge_e": 1.28}, "neighbours_ang": "3 Al at 2.805, 4 Al at 2.846, 2 Al at 2.851, 1 Al at 2.863, 2 Al at 2.870", "move_off_the_site_ang": 0.05, "bader_charge_e": -0.58, "segregation_on_the_coarser_mesh_eV": -0.425}}, {"height_ang": 3.5, "segregation_energy_eV": {"r2SCAN": -0.244, "PBEsol": -0.232, "RPBE": -0.209}, "r2SCAN": {"without_the_guest": {"neighbours_ang": "9 Al at 2.891, 3 Al at 2.919", "bader_charge_e": 1.26}, "neighbours_ang": "2 Al at 2.816, 1 Al at 2.822, 2 Al at 2.847, 2 Al at 2.856, 2 Al at 2.862, 3 Al at 2.900", "move_off_the_site_ang": 0.06, "bader_charge_e": -0.53, "segregation_on_the_coarser_mesh_eV": -0.248}}, {"height_ang": 5.85, "segregation_energy_eV": {"r2SCAN": -0.01}, "r2SCAN": {"without_the_guest": {"neighbours_ang": "3 Al at 2.881, 6 Al at 2.890, 3 Al at 2.902", "bader_charge_e": 1.26}, "neighbours_ang": "9 Al at 2.849, 3 Al at 2.856", "move_off_the_site_ang": 0.02, "bader_charge_e": -0.49, "segregation_on_the_coarser_mesh_eV": -0.002}}, {"height_ang": 8.22, "segregation_energy_eV": {"r2SCAN": 0.005}, "r2SCAN": {"without_the_guest": {"neighbours_ang": "12 Al at 2.891", "bader_charge_e": 1.26}, "neighbours_ang": "5 Al at 2.844, 4 Al at 2.853, 1 Al at 2.860, 2 Al at 2.869", "move_off_the_site_ang": 0.02, "bader_charge_e": -0.5, "segregation_on_the_coarser_mesh_eV": 0.003}}, {"height_ang": 10.58, "role": "the reference", "stands_at_eV": 0.0, "r2SCAN": {"without_the_guest": {"neighbours_ang": "12 Al at 2.891", "bader_charge_e": 1.26}, "neighbours_ang": "3 Al at 2.847, 6 Al at 2.852, 3 Al at 2.861", "move_off_the_site_ang": 0.01, "bader_charge_e": -0.49}}], "change_in_the_fault's_energy_for_each_percent_of_those_sites_mJ_per_m2": {"about": "It's an estimate for dilute guests spread at random, with no segregation. One part sums the energies on the 6 atomic planes of Sc nearest the fault, and is uncertain by about 0.2, from the reference alone. The other is from the fault's own stress, as each per cent changes the lattice by +0.005%, taken as alike along all axes.", "r2SCAN": -7.7, "its_parts": {"from_the_sites": -7.5, "from_the_lattice": -0.2}}, "relaxation_volume_at_the_reference_from_the_cell's_pressure_r2SCAN_ang3": 0.9, "clean_fault_r2SCAN": {"energy_mJ_per_m2": 224, "expansion_along_the_normal_ang": -0.08, "volume_for_each_site_ang3": 17.03}, "perfect_crystal_r2SCAN": {"space_group": "Pm-3m (221)", "unstrained_cell_to_which_the_indices_refer": {"a_ang": 4.087, "b_ang": 4.087, "c_ang": 4.087, "alpha": 90.0, "beta": 90.0, "gamma": 90.0}, "bulk_modulus_at_fixed_shape_and_sites_GPa": 94}, "structures_r2SCAN": {"about": "The atoms are those nearest the guest, in Å from it, with z along the fault's normal.", "cell_ang": [[8.669, -5.005, 0.0], [0.0, 10.01, 0.0], [-2.89, -1.668, 23.551]], "at_a_height_of_1.14_ang": ["Ga 0.000 0.000 0.000", "Al -1.422 -0.821 2.273", "Al 1.423 -0.820 2.275", "Al 0.001 1.642 2.275", "Al -1.462 -2.441 -0.030", "Al -2.845 -0.046 -0.030", "Al 1.466 -2.441 -0.031", "Al -1.381 2.490 -0.031", "Al 2.850 -0.045 -0.030", "Al 1.386 2.491 -0.030", "Al -1.448 -0.836 -2.325", "Al 1.458 -0.838 -2.326", "Al 0.003 1.681 -2.326", "Sc 0.001 -3.377 2.313", "Sc -2.924 1.689 2.313", "Sc 2.926 1.689 2.315", "Sc 0.004 -3.387 -2.365", "Sc -2.931 1.697 -2.365", "Sc 2.940 1.697 -2.366", "Sc 0.005 0.003 -4.695", "Al -4.215 -2.434 -0.027", "Al 4.221 -2.434 -0.027", "Al 0.003 4.872 -0.027", "Al -1.372 4.099 -2.363", "Al 2.864 -3.238 -2.363", "Al 4.240 -0.856 -2.362", "Al 1.379 4.099 -2.362", "Al -1.445 0.835 4.654", "Al 0.001 -1.669 4.654", "Al 1.447 0.836 4.654"], "at_the_reference": ["Ga 0.000 0.000 0.000", "Al -1.424 -0.822 2.323", "Al -1.421 -2.467 -0.011", "Al -2.847 0.003 -0.011", "Al 2.851 -0.002 -0.007", "Al 1.424 2.471 -0.007", "Al 1.432 -0.824 2.325", "Al 1.429 -2.468 -0.007", "Al 0.003 1.652 2.325", "Al -1.423 2.471 -0.007", "Al 1.425 0.823 -2.336", "Al 0.000 -1.648 -2.340", "Al -1.427 0.824 -2.340", "Sc 0.003 -3.366 2.364", "Sc -2.914 1.685 2.364", "Sc 2.919 1.685 2.367", "Sc 2.919 -1.685 -2.377", "Sc 0.000 3.370 -2.377", "Sc -2.918 -1.685 -2.380", "Al 0.004 -1.669 4.704", "Al -1.444 0.838 4.704", "Al 1.450 0.837 4.704", "Al -4.327 -0.822 2.354", "Al -2.875 -3.336 2.354", "Al 2.881 -3.335 2.353", "Al -1.448 4.163 2.353", "Al 1.449 -4.158 -2.370", "Al -2.876 3.334 -2.370", "Al 4.326 0.824 -2.370", "Al 2.877 3.335 -2.370"]}, "run_times": ["r²SCAN relaxation of the perfect crystal, in the DFT code (4 atoms): 14 s on 8 vCPUs (AMD EPYC).", "a search of a boundary's structures on the learned potential PET-MAD (40 atoms): 38 s on 16 vCPUs (Intel Xeon).", "r²SCAN relaxation of a fault, with single points of it and of the perfect crystal, in the DFT code (40 atoms): 290 s on 16 vCPUs (AMD EPYC).", "a search of a guest's sites and forms on the learned potential PET-MAD (120 atoms): 54 s on 16 vCPUs (AMD EPYC).", "r²SCAN runs of the wide cell without a guest, in the DFT code, 2 runs (120 atoms): 40 to 127 s each on 16 vCPUs (AMD EPYC).", "r²SCAN relaxation and single point of a guest at one site, in the DFT code, 5 runs (120 atoms): 568 to 2,041 s each on 16 vCPUs (Intel Xeon).", "PBEsol search for the perfect crystal's volume, in the DFT code (4 atoms): 5 s on 8 vCPUs (AMD EPYC).", "PBEsol single points on r²SCAN's structures, in the DFT code, 3 runs (120 atoms): 103 to 247 s each on 16 vCPUs (AMD EPYC, Intel Xeon 6975P-C).", "RPBE search for the perfect crystal's volume, in the DFT code (4 atoms): 6 s on 8 vCPUs (AMD EPYC).", "RPBE single points on r²SCAN's structures, in the DFT code, 3 runs (120 atoms): 143 to 198 s each on 16 vCPUs (AMD EPYC, Intel Xeon 6975P-C)."]}